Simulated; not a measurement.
{"material": "Fm-3m PbTe(100) on P-4m2 InGaSb₂(100) [zincblende (110)]", "family": "junctions of semiconductors and insulators", "design": {"substrate": "InGaSb2", "film": "PbTe", "fit": 1}, "method": "One abrupt interface between two stoichiometric slabs in vacuum, at 0 K, with the film strained to the substrate. Indices are on the axes of each space group's standard setting. Each crystal was relaxed beforehand in r²SCAN+rVV10 in VASP. The learned potential PET-MAD ranked its faces and endings, and with D3 chose the arrangement, and but for magnetic metals and some other magnets set the film's thinning and inner displacements and each slab's far face, which DFT holds as they are. r²SCAN+rVV10 in our DFT code (PAW, 480 eV, dipole correction) relaxed up to 6 Å on each side of the interface, and the same atoms of each slab alone, for up to three pairs of endings. The values are those of the pair with the highest work of separation less the cost of its two cuts, which is the potential's less what the bare slabs gain in DFT. Band edges are those of the unstrained bulk crystals in HSE06, plus any spin–orbit shift, lined up by the atoms' potentials in each slab's middle, and followed to the interface along any field there. The spin–orbit shifts of InGaSb₂ and PbTe are HSE06's own, on that build. They're how far the whole zone's edges move, against the mean potential, when the coupling is turned on.", "check_against_measurements": {"summary": "The valence offsets were compared with published measurements on 103 pairs, whatever face was measured, and the conduction offsets on 40, many of them derived from measured gaps. They were 0.91 and 0.93 eV off (root mean square). Half of the valence offsets were within 0.38 eV, but 19 missed by over 1 eV, and the worst by 3.9 eV. Sorted afterwards, those with a face that is said to be made neutral by a partly filled plane, or with a warning of a field, did no better than predicting no change, and those with a gap of over 6 eV were about 1.2 eV off. The work and the dipole are unchecked. About a fifth of the library was added after this comparison: most of its magnets, ordered alloys and semimetals, every crystal of over 24 atoms, and those with Pr, Nd or a noble gas.", "properties": {"valence offset": {"bar": "missed, with a mean error in a change of 0.92 eV, against a bar of 0.35 and 1.76 for predicting no change", "least_change_taken_as_resolved": "0.95 eV"}, "conduction offset": {"bar": "missed, with a mean error in a change of 0.70 eV, against a bar of 0.35 and 1.42 for predicting no change", "least_change_taken_as_resolved": "0.95 eV"}}}, "known_limit": "Our DFT code often warns that a k-mesh, which is shifted off Γ, lacks the crystal's symmetry. For 107 bulk crystals with that warning, the HSE06 gaps were within 0.1 eV of VASP's. Its effect on the slabs is untested.", "warnings": ["Under this face, InGaSb₂'s ordered cell has planes with unlike shares of In and Ga, where a random alloy's are alike. So its bare levels and the values belong to this ordering and ending, and needn't be the alloy's.", "InGaSb₂ is a small ordered cell, which stands for a crystal whose mixed atoms are usually disordered. Its gap and band edges may differ from a random one's by a few tenths of an eV.", "Nothing tests how far the two crystals would react in time, or whether this interface could be grown. Other faces, endings or oxygen contents can give very different values."], "caution": "Some of these results are doubtful; see the notes after them.", "substrate": {"formula": "InGaSb2", "space_group": "P-4m2", "lattice_lengths_A": [4.445, 4.445, 6.388], "face": "(100)", "cells_in_the_ending": 1, "outer_planes_before_relaxing": "InSb, GaSb at 2.2 Å", "on_the_relaxed_bare_face": "each element's outermost atom lies at a depth of 0.0 Å for Sb, 0.7 Å for In and 2.4 Å for Ga", "hse06_gap_eV": 0.08, "r2scan_rvv10_gap_without_spin_orbit_coupling_eV": 0.06, "spin_orbit_coupling_included": true, "bare_ionisation_energy_eV": 4.41, "bare_electron_affinity_eV": 4.33}, "film": {"formula": "PbTe", "space_group": "Fm-3m", "lattice_lengths_A": [6.508, 6.508, 6.508], "face": "(100)", "cells_in_the_ending": 1, "outer_planes_before_relaxing": "PbTe, PbTe at 3.3 Å", "on_the_relaxed_bare_face": "each element's outermost atom lies at a depth of 0.0 Å for Te and 0.1 Å for Pb", "note": "The lattice lengths are the unstrained crystal's, and the bare levels the strained film's.", "hse06_gap_eV": 0.2, "r2scan_rvv10_gap_without_spin_orbit_coupling_eV": 1.03, "spin_orbit_coupling_included": true, "bare_ionisation_energy_eV": 4.71, "bare_electron_affinity_eV": 4.51}, "fit": "4 cells of PbTe(100) on 3 of InGaSb₂(100), with [001] along [001], in 85.2 Å² and 116 atoms; the film is strained by +2.5% and −1.8% in the plane and +0.2% along its normal", "values": {"valence_offset_eV": null, "conduction_offset_eV": null, "work_of_separation_J_per_m2": 0.37, "shortest_distance_across_A": 2.84, "interface_dipole_eV": null, "alignment": null}, "standard_errors": {}, "definitions": {"valence_offset_eV": "The film's valence edge less the substrate's.", "conduction_offset_eV": "The film's conduction edge less the substrate's.", "work_of_separation_J_per_m2": "The energy to part the interface into two relaxed slabs, with the film still strained.", "shortest_distance_across_A": "The shortest distance between an atom of the substrate and one of the film.", "interface_dipole_eV": "How far joining raises the film's levels against the substrate's, from where a common vacuum level puts them."}, "search": ["the learned potential PET-MAD, with D3's dispersion, relaxed 32 placings of 2 pairs of endings, and has a work of separation of 0.39 J/m² for this one", "InGaSb₂ ends, before relaxing and in one cell of its face, in InSb, GaSb at 2.2 Å", "PbTe ends, before relaxing and in one cell of its face, in PbTe, PbTe at 3.3 Å", "InGaSb₂'s indices are on its ordered cell's axes, and its (100) is the (110) face of its parent zincblende"], "other_endings": null, "bonding": "shortest distance across 2.84 Å (Te–Sb, the film's atom first); contacts within 1.17 times their covalent radii and 0.7 Å of both atoms' shortest: Te–Sb 1.2 per nm² at 2.84 Å, Pb–In 1.2 per nm² at 2.93 Å, Te–In 2.3 per nm² at 2.97–2.98 Å, Pb–Sb 2.3 per nm² at 3.12–3.14 Å", "structure": {"cell_A": [[0.0, 6.388, 0.0], [-13.334, 0.0, 0.0], [0.0, 0.0, 56.0]], "symbols": "Ga Sb In Sb Ga Sb In Sb Ga Sb In Sb Ga Sb In Sb Ga Sb In Sb Ga Sb In Sb Ga Sb In Sb Ga Sb In Sb Ga Sb In Sb Ga Sb In Sb Ga Sb In Sb Ga Sb In Sb Ga Sb In Sb Ga Sb In Sb Ga Sb In Sb Pb Te Pb Te Pb Te Pb Te Pb Te Pb Te Pb Te Pb Te Pb Te Pb Te Pb Te Pb Te Pb Te Pb Te Pb Te Pb Te Pb Te Pb Te Pb Te Pb Te Pb Te Pb Te Pb Te Pb Te Pb Te Pb Te Pb Te Pb Te", "substrate_atoms": 60, "positions_from_the_learned_potential_A": [[-6.67, 2.76, 7.46], [-8.89, 1.56, 6.6], [-8.89, 0.08, 9.04], [-6.67, 4.74, 9.2], [-6.67, 3.19, 11.36], [-8.89, 1.71, 11.36], [-8.89, 0.0, 13.59], [-6.67, 4.68, 13.59], [-6.67, 3.19, 15.81], [-8.89, 1.71, 15.81], [-8.89, 0.0, 18.03], [-6.67, 4.68, 18.03], [-6.67, 3.19, 20.25], [-8.89, 1.71, 20.25], [-8.92, 0.04, 22.52], [-6.7, 4.7, 22.43], [-6.66, 3.17, 24.58], [-8.92, 1.78, 24.76], [-8.67, 6.35, 26.87], [-6.64, 4.48, 26.84], [-2.23, 2.76, 7.46], [-4.45, 1.56, 6.6], [-4.44, 0.08, 9.04], [-2.22, 4.74, 9.2], [-2.22, 3.19, 11.36], [-4.44, 1.71, 11.36], [-4.44, 0.0, 13.59], [-2.22, 4.68, 13.59], [-2.22, 3.19, 15.81], [-4.44, 1.71, 15.81], [-4.44, 0.0, 18.03], [-2.22, 4.68, 18.03], [-2.22, 3.19, 20.25], [-4.44, 1.71, 20.25], [-4.45, 6.36, 22.46], [-2.2, 4.7, 22.43], [-2.24, 3.17, 24.58], [-4.45, 1.68, 24.67], [-4.46, 6.27, 26.84], [-2.28, 4.5, 26.83], [-11.11, 2.76, 7.46], [-0.0, 1.56, 6.6], [-13.33, 0.08, 9.04], [-11.11, 4.74, 9.2], [-11.11, 3.19, 11.36], [0.0, 1.71, 11.36], [0.0, 0.0, 13.59], [-11.11, 4.68, 13.59], [-11.11, 3.19, 15.81], [0.0, 1.71, 15.81], [0.0, 0.0, 18.03], [-11.11, 4.68, 18.03], [-11.11, 3.19, 20.25], [0.0, 1.71, 20.25], [-13.32, 0.05, 22.53], [-11.12, 4.69, 22.48], [-11.12, 3.33, 24.78], [-13.32, 1.79, 24.76], [-0.23, 6.35, 26.88], [-11.12, 4.91, 26.98], [-11.11, 0.61, 49.24], [-11.11, 3.8, 49.4], [-11.1, 3.8, 46.28], [-11.11, 0.6, 46.17], [-11.12, 0.61, 42.89], [-11.12, 3.8, 42.89], [-11.12, 3.8, 39.63], [-11.12, 0.61, 39.63], [-11.12, 0.61, 36.37], [-11.12, 3.8, 36.37], [-11.19, 3.81, 33.09], [-11.09, 0.61, 33.09], [-11.15, 0.7, 30.04], [-11.1, 3.86, 29.84], [-4.45, 0.61, 49.24], [-4.45, 3.8, 49.4], [-4.43, 3.8, 46.28], [-4.45, 0.6, 46.17], [-4.45, 0.61, 42.89], [-4.45, 3.8, 42.89], [-4.45, 3.8, 39.63], [-4.45, 0.61, 39.63], [-4.45, 0.61, 36.37], [-4.45, 3.8, 36.37], [-4.52, 3.79, 33.12], [-4.43, 0.59, 33.19], [-4.55, 0.67, 29.73], [-4.46, 3.81, 30.08], [-1.11, 3.81, 49.24], [-1.11, 0.61, 49.4], [-1.1, 0.6, 46.28], [-1.11, 3.8, 46.17], [-1.12, 3.8, 42.89], [-1.12, 0.61, 42.89], [-1.12, 0.61, 39.63], [-1.12, 3.8, 39.63], [-1.12, 3.8, 36.37], [-1.12, 0.61, 36.37], [-1.22, 0.61, 33.15], [-1.09, 3.81, 33.16], [-1.33, 3.84, 29.75], [-1.02, 0.71, 29.68], [-7.78, 3.81, 49.24], [-7.78, 0.61, 49.4], [-7.77, 0.6, 46.28], [-7.78, 3.8, 46.17], [-7.78, 3.8, 42.89], [-7.78, 0.61, 42.89], [-7.78, 0.61, 39.63], [-7.78, 3.8, 39.63], [-7.78, 3.8, 36.37], [-7.78, 0.61, 36.37], [-7.77, 0.61, 33.14], [-7.79, 3.8, 33.15], [-7.63, 3.84, 29.76], [-7.84, 0.72, 29.68]], "relaxed_positions_A": [[-6.67, 2.76, 7.46], [-8.89, 1.56, 6.6], [-8.89, 0.08, 9.04], [-6.67, 4.74, 9.2], [-6.67, 3.19, 11.36], [-8.89, 1.71, 11.36], [-8.89, 0.0, 13.59], [-6.67, 4.68, 13.59], [-6.67, 3.19, 15.81], [-8.89, 1.71, 15.81], [-8.89, 0.0, 18.03], [-6.67, 4.68, 18.03], [-6.67, 3.19, 20.25], [-8.89, 1.71, 20.25], [-8.92, 0.04, 22.52], [-6.69, 4.7, 22.42], [-6.62, 3.17, 24.57], [-8.89, 1.78, 24.76], [-8.55, 6.36, 26.87], [-6.53, 4.48, 26.83], [-2.23, 2.76, 7.46], [-4.45, 1.56, 6.6], [-4.44, 0.08, 9.04], [-2.22, 4.74, 9.2], [-2.22, 3.19, 11.36], [-4.44, 1.71, 11.36], [-4.44, 0.0, 13.59], [-2.22, 4.68, 13.59], [-2.22, 3.19, 15.81], [-4.44, 1.71, 15.81], [-4.44, 0.0, 18.03], [-2.22, 4.68, 18.03], [-2.22, 3.19, 20.25], [-4.44, 1.71, 20.25], [-4.45, 6.36, 22.45], [-2.2, 4.7, 22.43], [-2.28, 3.17, 24.57], [-4.45, 1.63, 24.67], [-4.44, 6.45, 27.03], [-2.37, 4.49, 26.82], [-11.11, 2.76, 7.46], [-0.0, 1.56, 6.6], [-13.33, 0.08, 9.04], [-11.11, 4.74, 9.2], [-11.11, 3.19, 11.36], [0.0, 1.71, 11.36], [0.0, 0.0, 13.59], [-11.11, 4.68, 13.59], [-11.11, 3.19, 15.81], [0.0, 1.71, 15.81], [0.0, 0.0, 18.03], [-11.11, 4.68, 18.03], [-11.11, 3.19, 20.25], [0.0, 1.71, 20.25], [-13.31, 0.04, 22.53], [-11.12, 4.68, 22.5], [-11.12, 3.26, 24.77], [-13.34, 1.78, 24.77], [-0.34, 6.35, 26.89], [-11.11, 5.04, 26.87], [-11.09, 0.65, 49.3], [-11.09, 3.84, 49.45], [-11.07, 3.83, 46.33], [-11.09, 0.64, 46.23], [-11.09, 0.64, 42.94], [-11.09, 3.84, 42.94], [-11.09, 3.84, 39.68], [-11.09, 0.64, 39.68], [-11.09, 0.64, 36.42], [-11.09, 3.84, 36.42], [-11.21, 3.86, 33.29], [-11.06, 0.65, 33.1], [-11.19, 0.56, 30.02], [-11.04, 3.81, 29.43], [-4.42, 0.65, 49.3], [-4.42, 3.84, 49.45], [-4.41, 3.83, 46.33], [-4.42, 0.64, 46.23], [-4.42, 0.64, 42.94], [-4.42, 3.84, 42.94], [-4.42, 3.84, 39.68], [-4.42, 0.64, 39.68], [-4.42, 0.64, 36.42], [-4.42, 3.84, 36.42], [-4.55, 3.82, 33.18], [-4.41, 0.63, 33.33], [-4.63, 0.71, 29.88], [-4.44, 3.86, 30.14], [-1.09, 3.84, 49.3], [-1.09, 0.64, 49.45], [-1.07, 0.64, 46.33], [-1.08, 3.83, 46.23], [-1.09, 3.84, 42.94], [-1.09, 0.64, 42.94], [-1.09, 0.64, 39.68], [-1.09, 3.84, 39.68], [-1.09, 3.84, 36.42], [-1.09, 0.64, 36.42], [-1.26, 0.64, 33.24], [-1.05, 3.84, 33.17], [-1.37, 3.83, 29.7], [-1.0, 0.68, 29.69], [-7.75, 3.84, 49.3], [-7.75, 0.64, 49.45], [-7.74, 0.64, 46.33], [-7.75, 3.83, 46.23], [-7.75, 3.84, 42.94], [-7.75, 0.64, 42.94], [-7.75, 0.64, 39.68], [-7.75, 3.84, 39.68], [-7.75, 3.84, 36.42], [-7.75, 0.64, 36.42], [-7.76, 0.64, 33.22], [-7.78, 3.84, 33.16], [-7.6, 3.84, 29.7], [-7.85, 0.7, 29.67]], "largest_force_eV_per_A": 0.061}, "notes_on_the_results": {"warnings": ["Spin–orbit coupling may close or invert InGaSb₂'s gap, so its edges may be out by a few tenths of an eV.", "Spin–orbit coupling may close or invert PbTe's gap, so its edges may be out by a few tenths of an eV.", "The comparison with measurements had no search of the whole zone, and took every spin–orbit shift from r²SCAN, so it doesn't test how the edges of InGaSb₂ and PbTe are found here."], "why_null": "Values of valence_offset_eV, conduction_offset_eV, interface_dipole_eV, alignment and other_endings that aren't known to be sound are left out."}, "run_times": ["structure search with the learned potential PET-MAD and D3 (116 atoms): 121 s on 16 vCPUs (Intel Xeon).", "r²SCAN+rVV10 potentials and edges of a bulk crystal in our DFT code, 2 runs (2 to 4 atoms): 4 to 8 s each on 16 vCPUs (AMD EPYC, Intel Xeon).", "HSE06 band edges of a bulk crystal in our DFT code, 2 runs (2 to 4 atoms): 6 to 7 s each on 16 vCPUs (AMD EPYC).", "r²SCAN+rVV10 relaxation of a slab in our DFT code, 5 runs (56 to 116 atoms): 117 to 907 s each on 16 vCPUs (AMD EPYC, Intel Xeon).", "r²SCAN+rVV10 single point of a slab in our DFT code, 5 runs (56 to 116 atoms): 60 to 217 s each on 16 vCPUs (AMD EPYC, Intel Xeon).", "HSE06 band edges of InGaSb₂, at listed points and over the zone, in our DFT code (4 atoms): 8 s on 16 vCPUs (AMD EPYC).", "HSE06 band edges of InGaSb₂ over the zone, without and with spin–orbit coupling, each started from r²SCAN, in our DFT code (4 atoms): 70 s on 16 vCPUs (Intel Xeon).", "HSE06 band edges of PbTe, at listed points and over the zone, in our DFT code (2 atoms): 8 s on 16 vCPUs (AMD EPYC).", "HSE06 band edges of PbTe over the zone, without and with spin–orbit coupling, each started from r²SCAN, in our DFT code (2 atoms): 23 s on 16 vCPUs (Intel Xeon)."]}